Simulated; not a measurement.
{"formula": "Ca2N2At", "space_group": "C2/c", "property": "effective masses", "method": {"name": "r²SCAN without spin–orbit coupling or phonons, as the bare bands' conductivity masses, averaged over each edge's carriers at 300 K", "program": "The DFT code and BoltzTraP2 26.3.1", "known_error": "We have no test on magnets, whose masses depend strongly on the functional."}, "notes": ["A carrier's mass is the harmonic mean over directions.", "The distance to the next band is the least at one k-point, among the states within 0.1 eV of the edge.", "The masses are averaged over magnetic domains.", "The moments are held in their order, which a real crystal may have lost at 300 K. Another order, even of nearly the same energy, can halve or double a heavy mass.", "The remaining notes are on the crystal's structure and ground state.", "Nearly all the compounds of At from which the hull is built are copies of like elements' compounds, so a missing competing phase is likelier than usual.", "Spin–orbit coupling, left out unless a result names it, is strong in At. In our r²SCAN tests it raised four astatides' formation energies by 0.2 eV per At atom, lowered KAtF₄'s by as much, and narrowed the astatides' gaps by up to 0.9 eV.", "r²SCAN can choose the wrong magnetic order, or give one to a crystal that really has none."], "caution": "Some of these results are doubtful; see the notes after them.", "structure": {"cell": {"a": 15.089, "b": 4.27, "c": 6.712, "beta": 100.91}, "sites": [["Ca", "8f", 0.1662, 0.2248, 0.1677], ["N", "8f", 0.2277, 0.3738, 0.5248], ["At", "4e", 0, 0.7479, 0.25]], "relaxed_in": "r²SCAN", "starting_structure": "a guess, made by putting other elements into another crystal's structure, with its cell estimated from like compounds, by learned potentials and a fit to DFT's volumes"}, "values": {"electron_mass_mₑ": 1.4, "electron_masses_by_direction_mₑ": {"along b": 0.62, "at 18° from c": 2.5, "at 18° from the normal to the bc plane": 14}, "electron_density_of_states_mass_mₑ": 3.6, "effective_density_of_conduction_states_at_300_K_per_cm3": 1.7e+20, "distance_to_the_next_conduction_band_of_its_spin_eV": 0.16, "hole_mass_mₑ": 2.2, "hole_masses_by_direction_mₑ": {"along b": 1.3, "at 3° from c": 1.8, "at 3° from the normal to the bc plane": 24}, "hole_density_of_states_mass_mₑ": 3.4, "effective_density_of_valence_states_at_300_K_per_cm3": 1.6e+20, "distance_to_the_next_valence_band_of_its_spin_eV": 0.29}, "ground_state": {"method": "r²SCAN", "program": "dft", "energy_above_hull_meV_per_atom": 29, "magnetic_order": "antiferromagnetic"}, "notes_on_the_results": {"notes": ["The gap of these bands, 0.14 eV, is well under HSE06's, 0.91, so their edges may be other states than the real ones, or have other shapes.", "The magnetic cell is twice as large as the crystal's primitive cell. That folds the bands, so the next band can be the same one, brought from another wavevector.", "The remaining notes are on the crystal's structure and ground state.", "In its magnetic order, a distortion shifts atoms by up to 0.01 Å, which is averaged out in the structure that is given.", "In r²SCAN, a gap as narrow as this crystal's is often half the real one, or less."]}, "run_times": {"this_property": ["r²SCAN single point with band energies, 6 runs (20 atoms, 280 k-points, spin-polarised): from 2.5 min (bands at 74 k-points) to 18 min (bands at 320 k-points) on 16 vCPUs, summing to 52 min.", "BoltzTraP2, band interpolation and Boltzmann transport (20 atoms, 8 bands, 612 irreducible k-points): 6 s on 4 vCPUs (AMD EPYC).", "Together these used 14 vCPU-hours."]}}